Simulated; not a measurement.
{"formula": "RbCdGeP2", "space_group": "P-1", "property": "band gap", "method": {"name": "HSE06, without phonons or spin–orbit coupling, but for the values that name the coupling", "program": "dft", "known_error": "In our tests on 150 semiconductors to which it gave 1 to 4 eV, HSE06 missed the measured gap by 0.3 eV on average, and was up to about 1 eV too narrow in ionic ones."}, "notes": ["Coordinates of k are in the reciprocal axes of the conventional cell."], "values": {"band_gap_eV": 1.64, "gap_type": "indirect", "valence_top_at": "zone-boundary point k = (0, 0.5, 0)", "conduction_bottom_at": "Γ", "least_direct_gap_eV": 1.81, "least_direct_gap_at": "Γ", "band_gap_with_spin_orbit_eV": 1.64}, "structure": {"cell": {"a": 8.13, "b": 8.309, "c": 8.505, "alpha": 70.54, "beta": 75.58, "gamma": 73.44}, "sites": [["Rb", "2i", 0.0473, 0.2335, 0.1798], ["Rb", "2i", 0.0575, 0.1957, 0.6909], ["Cd", "2i", 0.4664, 0.8183, 0.6697], ["Cd", "2i", 0.4939, 0.8997, 0.1908], ["Ge", "2i", 0.3438, 0.5509, 0.5257], ["Ge", "2i", 0.457, 0.5883, 0.1001], ["P", "2i", 0.2687, 0.4479, 0.3308], ["P", "2i", 0.2683, 0.8591, 0.4639], ["P", "2i", 0.287, 0.4056, 0.8144], ["P", "2i", 0.3102, 0.8695, 0.9637]], "relaxed_in": "r²SCAN+rVV10", "starting_structure": "a guess, made by putting other elements into another crystal's structure, and relaxing or resizing it with learned potentials"}, "ground_state": {"method": "r²SCAN+rVV10", "program": "dft", "energy_above_hull_meV_per_atom": 0, "band_gap_eV": 1.28, "magnetic_order": "none"}, "notes_on_the_results": {"notes": ["Spin–orbit coupling doesn't change the gap in r²SCAN on this structure, and so is taken not to change HSE06's."]}, "run_times": {"this_property": ["HSE06 single point with band energies (20 atoms, 36 k-points, bands at 7 k-points): 73 s on 32 vCPUs (Intel Xeon).", "r²SCAN single point (20 atoms, 3×3×3 k-mesh): 37 s on 4 vCPUs (Intel Xeon).", "r²SCAN single point (20 atoms, 80 k-points): 32 s on 16 vCPUs (Intel Xeon).", "r²SCAN single point with band energies, 2 runs (20 atoms, 3×3×3 k-mesh): 10 s (bands at 30 k-points) and 28 s (bands at 92 k-points) on 16 vCPUs (Intel Xeon).", "r²SCAN+SOC single point with band energies (20 atoms, 3×3×3 k-mesh, with a search for the band edges over many further k-points): 15 s on 16 vCPUs (AMD EPYC).", "Together these used 64 vCPU-minutes.", "Of these, the runs added for a study of the band edges with spin–orbit coupling (methods run: r²SCAN, r²SCAN+SOC) used 25 vCPU-minutes.", "A calculation may also rest on runs that weren't added for it."]}}